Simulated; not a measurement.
{"material": "amorphous As₂₆Si₂₀S₅₄", "family": "chalcogenide glasses", "design": {"Ge": 0, "As": 26, "Sb": 0, "Si": 20, "Ga": 0, "chalcogens": {"S": 100}}, "nominal_atomic_percent": {"As": 26, "Si": 20, "S": 54.0}, "method": "One small cell of this glass, which a learned potential quenched from the melt. r²SCAN-D3 in the DFT code relaxed the atoms without spin, in a cell whose volume the potential had set, and HSE06 was run on the result. A gap lies between a cell's highest filled and lowest empty levels at Γ. The gap without tail states leaves about four orbitals per hundred atoms out of each band. The formation energy is from the elements' crystals, with no correction. The quench is many orders of magnitude faster than any real melt's, and the glass has no hydrogen or pores, so a deposited film may be denser or lighter. This composition may crystallise or unmix when it is really melted. In tests r²SCAN-D3 lowered the potential's resting cells by 20 to 75 meV/atom, so the potential's structures are approximate.", "check_against_measurements": "None of these values has been checked against measurements.", "atoms_in_the_cell": {"As": 20, "S": 42, "Si": 16}, "shows_crystalline_order": false, "formation_energy_ev_per_atom": -0.376, "r2scan_gap_ev": 1.919, "r2scan_gap_without_tail_states_ev": 2.419, "hse06_gap_ev": 2.477, "hse06_gap_without_tail_states_ev": 2.978, "relaxation": {"converged": true, "steps": 20, "energy_change_ev": -1.569, "largest_force_left_ev_per_angstrom": 0.043}, "structure_from_the_learned_potential": {"cubic_cell_side_angstrom": 13.275, "positions_angstrom": {"As": [[3.922, 2.187, 8.095], [1.4, 3.304, 3.96], [12.31, 9.567, 2.904], [9.112, 9.47, 3.242], [1.519, 7.512, 3.77], [10.244, 12.859, 2.055], [0.71, 11.802, 6.522], [5.911, 6.518, 6.635], [4.008, 7.162, 3.705], [10.994, 11.443, 9.295], [5.345, 3.669, 9.638], [13.067, 2.02, 11.757], [11.337, 10.843, 6.85], [4.499, 5.802, 8.614], [4.402, 9.084, 9.939], [10.989, 11.402, 0.229], [10.579, 9.166, 1.222], [6.081, 7.217, 9.896], [0.772, 8.362, 1.521], [12.55, 11.874, 2.057]], "S": [[12.904, 2.175, 3.084], [10.616, 12.76, 5.981], [7.48, 11.314, 7.221], [4.859, 0.124, 8.444], [1.897, 10.684, 8.106], [11.359, 2.495, 13.222], [6.601, 0.744, 2.146], [8.799, 6.265, 0.844], [4.038, 4.118, 11.441], [4.382, 1.028, 12.705], [6.968, 4.548, 3.11], [7.958, 9.138, 12.419], [2.486, 11.972, 11.324], [5.639, 6.624, 0.429], [3.1, 13.263, 2.712], [12.843, 12.753, 9.497], [7.056, 3.367, 13.094], [7.588, 12.7, 12.356], [7.011, 8.917, 2.523], [3.857, 3.732, 1.501], [7.098, 7.893, 8.006], [3.835, 5.092, 4.621], [8.665, 11.637, 3.105], [1.304, 2.836, 13.253], [12.642, 2.276, 7.145], [2.071, 0.423, 6.11], [1.991, 10.227, 1.107], [5.164, 12.134, 4.965], [4.977, 2.229, 4.663], [12.598, 5.318, 1.615], [1.559, 4.635, 7.508], [4.547, 8.098, 5.705], [9.637, 13.258, 9.193], [2.154, 1.668, 9.422], [1.794, 10.707, 4.812], [3.665, 8.581, 12.03], [12.918, 3.809, 10.343], [0.336, 9.589, 11.164], [12.24, 5.321, 5.14], [5.195, 11.132, 0.56], [7.633, 1.189, 6.543], [5.895, 10.762, 10.279]], "Si": [[2.935, 12.453, 4.679], [6.608, 10.791, 12.27], [7.363, 7.84, 0.757], [7.03, 5.116, 1.039], [6.172, 12.95, 6.837], [12.885, 3.213, 1.208], [8.917, 12.898, 7.246], [1.004, 11.252, 9.968], [4.985, 0.506, 3.475], [0.257, 3.847, 6.002], [5.924, 13.135, 0.325], [4.979, 3.849, 3.303], [0.36, 5.427, 3.483], [4.95, 3.052, 13.043], [0.706, 3.035, 8.661], [2.134, 10.069, 12.247]]}}, "structure_relaxed_by_dft": {"cubic_cell_side_angstrom": 13.275, "positions_angstrom": {"As": [[3.862, 2.325, 7.965], [1.302, 3.311, 3.955], [12.363, 9.96, 3.075], [9.161, 9.505, 3.291], [1.369, 7.558, 3.985], [10.171, 12.751, 1.707], [0.743, 11.708, 7.172], [5.779, 6.466, 6.614], [3.847, 7.237, 3.743], [10.87, 11.325, 9.169], [5.345, 3.707, 9.557], [12.962, 2.196, 11.707], [11.655, 10.906, 6.725], [4.475, 5.882, 8.701], [4.606, 9.03, 9.952], [10.898, 11.115, 0.079], [10.71, 9.076, 1.443], [6.244, 7.167, 9.871], [0.67, 8.527, 1.791], [12.525, 12.041, 1.77]], "S": [[12.679, 2.287, 3.084], [10.69, 12.693, 5.719], [7.514, 11.441, 7.105], [4.945, 0.287, 8.367], [0.912, 9.709, 8.38], [11.248, 2.758, 13.112], [6.555, 0.832, 2.078], [8.955, 6.251, 0.772], [4.045, 4.149, 11.376], [4.603, 1.012, 12.438], [7.103, 4.512, 3.016], [8.055, 9.11, 12.513], [2.456, 11.526, 11.228], [5.734, 6.574, 0.458], [3.087, 13.147, 2.723], [12.689, 12.281, 10.153], [7.165, 3.4, 12.931], [7.753, 12.694, 12.379], [7.088, 8.686, 2.694], [3.977, 3.7, 1.387], [7.034, 7.89, 7.863], [3.826, 5.084, 4.451], [8.708, 11.677, 3.003], [1.195, 2.684, 0.042], [12.467, 2.507, 7.203], [1.983, 0.915, 5.963], [2.325, 9.993, 1.279], [5.101, 12.338, 4.996], [5.007, 2.318, 4.605], [12.691, 5.417, 1.54], [1.485, 4.786, 7.408], [4.27, 8.017, 5.856], [9.8, 0.027, 8.979], [2.12, 1.853, 9.343], [1.757, 10.883, 5.238], [3.897, 8.436, 12.016], [12.963, 4.062, 10.352], [0.383, 9.051, 11.678], [12.07, 5.421, 5.106], [5.268, 11.139, 0.503], [7.772, 1.295, 6.317], [6.033, 10.791, 10.286]], "Si": [[2.725, 12.727, 4.838], [6.743, 10.796, 12.263], [7.45, 7.804, 0.826], [7.182, 5.1, 0.954], [6.259, 13.125, 6.767], [12.787, 3.287, 1.221], [9.04, 12.972, 7.012], [0.749, 10.634, 10.284], [4.954, 0.577, 3.419], [0.111, 3.965, 5.944], [6.013, 13.112, 0.254], [5.089, 3.918, 3.185], [0.282, 5.458, 3.506], [5.057, 3.049, 12.894], [0.639, 3.25, 8.625], [2.274, 9.756, 12.421]]}}, "run_times": ["a learned potential's quench at 0.5 K/ps in LAMMPS, 4 melts to a run, 4 runs (400 atoms): 6,950 to 7,787 s each on 4 vCPUs (AMD EPYC).", "a learned potential's quench of 6 small cells in LAMMPS (78 atoms): 305 s on 4 vCPUs (AMD EPYC).", "r²SCAN-D3 relaxation, 6 runs (77 to 82 atoms): 52 to 252 s each on 16 vCPUs (AMD EPYC).", "r²SCAN-D3 single point, 6 runs (77 to 82 atoms): 6 to 16 s each on 16 vCPUs (AMD EPYC, Intel Xeon).", "HSE06 single point, 6 runs (77 to 82 atoms): 18 to 36 s each on 16 vCPUs (AMD EPYC)."]}